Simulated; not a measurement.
{"title": "O dissolved in ordered Ti₂CN, between its sites and at its vacancies", "series": ["Light impurities in ordered Ti₂CN, at C vacancies", "Light impurities in ordered Ti₂CN, at N vacancies", "Light impurities in ordered Ti₂CN, at Ti vacancies", "Light impurities in ordered Ti₂CN, between the sites", "O in conducting nitrides, at vacancies", "O in conducting nitrides, between the sites"], "method": "Plane-wave PAW DFT in VASP 6.6.1, in a neutral periodic cell of the ideal crystal, of fixed size, with no spin–orbit coupling. The supercells have no spin, though PBEsol tested the guest's main structures for a moment. The learned potentials PET-OMat-S 1.0 and PET-MAD-S 1.6 proposed structures and shaped the optimiser's steps, and give none of the values. r²SCAN relaxed them with quicker settings: a coarse 2×2×2 k-mesh, a smearing of 0.2 eV, a cutoff of 400 eV, and softer PAW datasets, some with fewer semicore shells. Those also gave the guest's force constants, by central differences with the host held still. Its final energies are single points at 500 eV, with the recommended or harder datasets, on a 5×5×5 mesh in the coarse mesh's density (Harris's energy), extrapolated from a smearing of 0.1 eV to none. For those each structure was given any symmetry that it had within 0.1 Å, and stretched to those datasets' lattice, which was relaxed at 800 eV. r²SCAN+rVV10, PBEsol and RPBE gave single points at those structures on the coarse mesh, stretched to each one's own lattice (for r²SCAN+rVV10 only to first order, by the pressure), and take r²SCAN's correction for the mesh and its force constants. Each relaxed its own gases and elements.", "search": "Each potential relaxed the guest from starts all over the crystal and within 2.8 Å of each vacancy, and shook the lowest forms. Forms with a neighbour of another element in the vacancy, and the guest at that neighbour's site, were also sought. r²SCAN screened the unlike low ones by single points, and relaxed the likeliest. A lower form can be missed, and the guest meets no other defect or guest. Twenty random cases were searched again, harder and from another seed but with the same potentials. They gave no lower interstitial, and one trap that was 0.04 eV lower. ", "definitions": "A solution energy is that of putting one guest atom in the crystal, in the lowest form found, and is positive where that costs energy. It's static unless it has the zero-point energies, of the guest and the gas alone. At a vacancy the guest may take the empty site or lie beside it, and the removed atom joins its own pure element (diamond; N₂ gas; hexagonal close-packed Ti), so those energies are lower in a crystal that is poor in that element, and the sites are not for one equilibrium. A binding energy is that gained when an interstitial guest meets a vacancy that is already there. A solubility is the guests per host atom in equilibrium with 1 bar of each named gas, for an ideal gas and guests that don't meet. Above about −2 it only says how far the guest's activity must fall for the solution to be dilute, and any compound that the guest forms with the host would cap it. Values at a temperature count the guest's own harmonic vibrations and its equivalent places, but not the host's vibrations, expansion, melting or changes of phase, which can be worth a decade or two. A relaxation volume is the defect's swelling of the crystal at a fixed shape: the rise in the cell's pressure times its volume, over the bulk modulus for an even scaling of the perfect crystal. A free crystal's can differ much where the crystal is anisotropic or its atoms shift under pressure, and a small one even in sign. The strain energy is roughly what the even swelling would release, and hasn't been taken off.", "known_errors": "We found no sound measurement for this sort of guest and host, so these values are unchecked. In tests, a still finer mesh moved solution and binding energies by up to 0.07 eV (6%) in eight cases, harder datasets at 600 eV by up to 0.04 eV (1%) in six, and a self-consistent density moved five solution energies by up to 0.03 eV (1%). Seventeen metals' vacancies were within 3% of a second program's. The fine mesh's own correction can be 0.6 eV (20 to 60%), so the other methods, which borrow it, aren't wholly independent. The cell's size wasn't tested. Relaxation volumes come from the coarse mesh, and were up to 12% off for five interstitials, and probably about 20% for copper's vacancy, though one doubtful test gave 50%.", "doubts": ["Some of these results are doubtful; see the notes after them."], "host": {"name": "ordered Ti₂CN", "structure": "rock salt with C and N in the γ-LiFeO₂ order, as a model of the random alloy", "space_group": "I4_1/amd (141)", "r²SCAN lattice constants, Å": [4.277, 4.277, 8.592], "r²SCAN bulk modulus, under a uniform stretch with no relaxation, GPa": 282, "supercell": "128 sites, about 12 Å or more from their images", "formation energy, eV per atom": {"r²SCAN": -1.53, "r²SCAN+rVV10": -1.58, "PBEsol": -1.46, "RPBE": -1.23}, "r²SCAN mean Bader charges, e": {"Ti": 1.8, "C": -1.86, "N": -1.74}}, "forms": {"as an interstitial": {"solution energy, eV": {"from O₂ gas": {"static": {"r²SCAN": 0.73, "r²SCAN+rVV10": 0.67, "PBEsol": 0.37, "RPBE": 0.86}, "with zero-point energies": {"r²SCAN": 0.75, "r²SCAN+rVV10": 0.69, "PBEsol": 0.39, "RPBE": 0.89}}, "from H₂O, leaving H₂": {"static": {"r²SCAN": 3.22, "r²SCAN+rVV10": 3.15, "PBEsol": 3.01, "RPBE": 3.23}, "with zero-point energies": {"r²SCAN": 2.99, "r²SCAN+rVV10": 2.92, "PBEsol": 2.78, "RPBE": 3.01}}}, "agreement": "r²SCAN, r²SCAN+rVV10, PBEsol and RPBE put the static solution energy from O₂ gas from 0.37 to 0.86 eV, a spread of 67% of r²SCAN's value.", "log₁₀ of the solubility in this form": {"under O₂": {"100 °C": {"r²SCAN": -14.3, "r²SCAN+rVV10": -13.5, "PBEsol": -9.5, "RPBE": -16.2}, "400 °C": {"r²SCAN": -9.8, "r²SCAN+rVV10": -9.4, "PBEsol": -7.1, "RPBE": -10.9}, "800 °C": {"r²SCAN": -7.7, "r²SCAN+rVV10": -7.4, "PBEsol": -6.0, "RPBE": -8.3}}, "under H₂O and H₂": {"100 °C": {"r²SCAN": -42.6, "r²SCAN+rVV10": -41.7, "PBEsol": -39.8, "RPBE": -42.9}, "400 °C": {"r²SCAN": -24.3, "r²SCAN+rVV10": -23.9, "PBEsol": -22.8, "RPBE": -24.5}, "800 °C": {"r²SCAN": -15.7, "r²SCAN+rVV10": -15.4, "PBEsol": -14.8, "RPBE": -15.9}}}, "r²SCAN's lowest form": {"form": "The guest is on a site of N, 0.27 Å from its centre. An atom of N (5.4 Å from the guest) stands on a site of C. An atom of C (2.4 Å from the guest) lies off the sites, or shares one.", "guest's nearest atoms' distances, Å": {"Ti": [2.06, 2.08, 2.1, 2.3, 2.33, 2.58], "C": [2.41]}, "guest's Bader charge, e": -1.36, "guest's Bader volume, Å³": 10.4, "quanta of the guest's vibrations, meV": [44, 47, 57], "relaxation volume, Å³": 8.2, "strain energy of the fixed cell, eV": 0.05, "atoms around the guest (x y z from it, Å)": "Ti 2.05 -0.11 -0.15; Ti -0.16 2.08 -0.09; Ti -0.15 -0.11 2.09; Ti -0.16 -2.28 -0.18; Ti -0.16 -0.22 -2.31; C -1.74 -1.18 -1.18; Ti -2.58 0.05 0.08; C 1.97 2.02 -0.13; N 1.96 -0.12 2.02; C -0.18 2.02 2.03; C 1.95 -2.26 -0.14; C 1.96 -0.14 -2.27; N -0.19 1.97 -2.26; C -0.20 -2.25 1.98; C -2.33 2.05 -0.10; N -2.35 -0.11 2.07; C -2.34 -2.15 -0.24; C -2.33 -0.25 -2.16; N -0.07 -2.38 -2.41; Ti 1.96 2.02 2.00"}}, "at the C vacancy": {"lone vacancy's formation energy, eV": {"r²SCAN": 1.26, "r²SCAN+rVV10": 1.33, "PBEsol": 0.86, "RPBE": 0.8}, "solution energy, with the making of the vacancy, eV": {"from O₂ gas": {"static": {"r²SCAN": -3.67, "r²SCAN+rVV10": -3.77, "PBEsol": -3.74, "RPBE": -3.16}, "with zero-point energies": {"r²SCAN": -3.65, "r²SCAN+rVV10": -3.75, "PBEsol": -3.72, "RPBE": -3.13}}, "from H₂O, leaving H₂": {"static": {"r²SCAN": -1.18, "r²SCAN+rVV10": -1.28, "PBEsol": -1.11, "RPBE": -0.79}, "with zero-point energies": {"r²SCAN": -1.41, "r²SCAN+rVV10": -1.51, "PBEsol": -1.33, "RPBE": -1.01}}}, "binding energy, eV": {"static": {"r²SCAN": 5.65, "r²SCAN+rVV10": 5.76, "PBEsol": 4.98, "RPBE": 4.82}, "with zero-point energies": {"r²SCAN": 5.65, "r²SCAN+rVV10": 5.77, "PBEsol": 4.98, "RPBE": 4.82}}, "agreement": "r²SCAN, r²SCAN+rVV10, PBEsol and RPBE put the static binding energy from 4.82 to 5.76 eV, a spread of 17% of r²SCAN's value.", "log₁₀ of the vacancies per host atom that would trap half of the guests": {"100 °C": {"r²SCAN": -76.1, "r²SCAN+rVV10": -77.6, "PBEsol": -67.0, "RPBE": -64.8}, "400 °C": {"r²SCAN": -42.1, "r²SCAN+rVV10": -42.9, "PBEsol": -37.0, "RPBE": -35.8}, "800 °C": {"r²SCAN": -26.3, "r²SCAN+rVV10": -26.8, "PBEsol": -23.1, "RPBE": -22.4}}, "the lone vacancy, in r²SCAN": "Its lowest form found isn't the plain one. Site with no atom of its own within 0.7 Å: N (3.0 Å from the emptied site). An atom of N (0.0 Å from the emptied site) stands on a site of C.", "in r²SCAN": {"form": "The guest is on a site of N, 0.02 Å from its centre. An atom of N (3.0 Å from the guest) stands on a site of C.", "guest's nearest atoms' distances, Å": {"Ti": [2.21, 2.22, 2.22, 2.22, 2.22, 2.24]}, "guest's Bader charge, e": -1.42, "guest's Bader volume, Å³": 10.9, "quanta of the guest's vibrations, meV": [46, 47, 48], "relaxation volume, Å³": -0.3, "strain energy of the fixed cell, eV": 0.0, "atoms around the guest (x y z from it, Å)": "Ti 2.21 0.00 -0.01; Ti -0.01 -2.22 0.04; Ti -0.01 2.22 0.04; Ti -2.22 0.00 -0.01; Ti -0.03 0.00 -2.22; Ti -0.01 0.00 2.24; N 0.00 -2.12 -2.13; N 0.00 2.12 -2.13; C 2.12 2.13 0.01; C 2.12 -2.13 0.01; N 2.12 0.00 -2.13; N 2.12 0.00 2.14; C -2.14 0.00 -2.13; C -2.14 -2.13 0.01; C -2.14 2.13 0.01; C -0.01 2.13 2.15; C -0.01 -2.13 2.15; N -2.14 0.00 2.15"}}, "at the N vacancy": {"lone vacancy's formation energy, eV": {"r²SCAN": 2.98, "r²SCAN+rVV10": 3.19, "PBEsol": 2.81, "RPBE": 2.01}, "solution energy, with the making of the vacancy, eV": {"from O₂ gas": {"static": {"r²SCAN": -1.97, "r²SCAN+rVV10": -1.94, "PBEsol": -1.83, "RPBE": -1.96}, "with zero-point energies": {"r²SCAN": -1.95, "r²SCAN+rVV10": -1.92, "PBEsol": -1.81, "RPBE": -1.94}}, "from H₂O, leaving H₂": {"static": {"r²SCAN": 0.52, "r²SCAN+rVV10": 0.55, "PBEsol": 0.81, "RPBE": 0.4}, "with zero-point energies": {"r²SCAN": 0.28, "r²SCAN+rVV10": 0.32, "PBEsol": 0.58, "RPBE": 0.18}}}, "binding energy, eV": {"static": {"r²SCAN": 5.68, "r²SCAN+rVV10": 5.79, "PBEsol": 5.01, "RPBE": 4.84}, "with zero-point energies": {"r²SCAN": 5.68, "r²SCAN+rVV10": 5.8, "PBEsol": 5.01, "RPBE": 4.84}}, "agreement": "r²SCAN, r²SCAN+rVV10, PBEsol and RPBE put the static binding energy from 4.84 to 5.79 eV, a spread of 17% of r²SCAN's value.", "log₁₀ of the vacancies per host atom that would trap half of the guests": {"100 °C": {"r²SCAN": -76.4, "r²SCAN+rVV10": -78.0, "PBEsol": -67.4, "RPBE": -65.1}, "400 °C": {"r²SCAN": -42.2, "r²SCAN+rVV10": -43.1, "PBEsol": -37.3, "RPBE": -36.0}, "800 °C": {"r²SCAN": -26.4, "r²SCAN+rVV10": -26.9, "PBEsol": -23.3, "RPBE": -22.5}}, "in r²SCAN": {"form": "The guest is on a site of N, 0.0 Å from its centre.", "guest's nearest atoms' distances, Å": {"Ti": [2.22, 2.22, 2.22, 2.22, 2.22, 2.22]}, "guest's Bader charge, e": -1.41, "guest's Bader volume, Å³": 10.9, "quanta of the guest's vibrations, meV": [47, 47, 49], "relaxation volume, Å³": 0.8, "strain energy of the fixed cell, eV": 0.0, "atoms around the guest (x y z from it, Å)": "Ti 2.22 0.00 0.03; Ti -2.22 0.00 0.03; Ti 0.00 -2.22 -0.03; Ti 0.00 2.22 -0.03; Ti 0.00 0.00 2.22; Ti 0.00 0.00 -2.22; C 2.13 2.13 0.00; C -2.13 -2.13 0.00; C 2.13 -2.13 0.00; C -2.13 2.13 0.00; N 0.00 2.13 2.14; N 0.00 -2.13 2.14; N 2.13 0.00 -2.14; N -2.13 0.00 -2.14; C -2.14 0.00 2.14; C 2.14 0.00 2.14; C 0.00 -2.14 -2.14; C 0.00 2.14 -2.14"}}, "at the Ti vacancy": {"lone vacancy's formation energy, eV": {"r²SCAN": 5.58, "r²SCAN+rVV10": 5.76, "PBEsol": 6.02, "RPBE": 5.2}, "solution energy, with the making of the vacancy, eV": {"from O₂ gas": {"static": {"r²SCAN": 2.18, "r²SCAN+rVV10": 2.22, "PBEsol": 2.11, "RPBE": 2.09}, "with zero-point energies": {"r²SCAN": 2.2, "r²SCAN+rVV10": 2.24, "PBEsol": 2.13, "RPBE": 2.12}}, "from H₂O, leaving H₂": {"static": {"r²SCAN": 4.67, "r²SCAN+rVV10": 4.71, "PBEsol": 4.74, "RPBE": 4.46}, "with zero-point energies": {"r²SCAN": 4.44, "r²SCAN+rVV10": 4.48, "PBEsol": 4.52, "RPBE": 4.24}}}, "binding energy, eV": {"static": {"r²SCAN": 4.13, "r²SCAN+rVV10": 4.21, "PBEsol": 4.28, "RPBE": 3.97}, "with zero-point energies": {"r²SCAN": 4.13, "r²SCAN+rVV10": 4.21, "PBEsol": 4.28, "RPBE": 3.97}}, "agreement": "r²SCAN, r²SCAN+rVV10, PBEsol and RPBE put the static binding energy from 3.97 to 4.28 eV, a spread of 8% of r²SCAN's value.", "log₁₀ of the vacancies per host atom that would trap half of the guests": {"100 °C": {"r²SCAN": -55.8, "r²SCAN+rVV10": -56.9, "PBEsol": -57.8, "RPBE": -53.6}, "400 °C": {"r²SCAN": -30.9, "r²SCAN+rVV10": -31.5, "PBEsol": -32.0, "RPBE": -29.7}, "800 °C": {"r²SCAN": -19.4, "r²SCAN+rVV10": -19.8, "PBEsol": -20.1, "RPBE": -18.6}}, "in r²SCAN": {"form": "The guest is on a site of C, 0.1 Å from its centre. Site with no atom of its own within 0.7 Å: Ti (2.2 Å from the guest). An atom of C (3.1 Å from the guest) lies off the sites, or shares one.", "guest's nearest atoms' distances, Å": {"Ti": [2.11, 2.16, 2.16, 2.19, 2.19]}, "guest's Bader charge, e": -1.36, "guest's Bader volume, Å³": 11.5, "quanta of the guest's vibrations, meV": [48, 48, 52], "relaxation volume, Å³": 0.0, "strain energy of the fixed cell, eV": 0.0, "atoms around the guest (x y z from it, Å)": "Ti 0.00 2.11 0.03; Ti 0.00 -0.05 2.16; Ti 0.00 -0.17 -2.15; Ti 2.19 -0.17 -0.03; Ti -2.19 -0.17 -0.03; N 0.00 2.02 -2.12; N 2.12 2.03 0.00; N -2.12 2.03 0.00; C 0.00 2.04 2.13; C 0.00 -2.27 1.91; N -2.12 -0.11 2.13; N 2.12 -0.11 2.13; C 2.13 -0.11 -2.14; C -2.13 -0.11 -2.14; C 0.00 -3.02 0.79; N 0.00 -2.22 -2.22; N -2.28 -2.21 -0.02; N 2.28 -2.21 -0.02"}}}, "notes_on_the_results": {"doubts": ["In the lowest interstitial at least one of the host's atoms has left its own site, which may take a high barrier. The values assume that such an atom stays near, though it may go off altogether and leave the guest with a vacancy. By the quicker settings, the guest in the undisturbed crystal lies about 1.3 eV higher, and would have a higher solution energy, a stronger binding to vacancies and perhaps a lower barrier, by up to that much."]}, "run_times": ["a perfect crystal, relaxed in r²SCAN in VASP, 4 runs (2 to 8 atoms): 68 to 3,578 s each on 32 vCPUs (AMD EPYC, Intel Xeon).", "a perfect crystal, relaxed in PBEsol in VASP, 3 runs (2 to 8 atoms): 49 to 1,814 s each on 32 vCPUs (AMD EPYC, Intel Xeon).", "a perfect crystal, relaxed in RPBE in VASP, 3 runs (2 to 8 atoms): 35 to 1,243 s each on 32 vCPUs (AMD EPYC, Intel Xeon).", "a perfect crystal, relaxed in r²SCAN+rVV10 in VASP, 3 runs (2 to 8 atoms): 68 to 1,840 s each on 32 vCPUs (AMD EPYC).", "a reference gas, relaxed in r²SCAN in VASP, with its vibrations, 4 runs (2 to 3 atoms): 197 to 478 s each on 16 vCPUs (AMD EPYC).", "a reference gas, relaxed in PBEsol in VASP, with its vibrations, 4 runs (2 to 3 atoms): 131 to 297 s each on 16 vCPUs (AMD EPYC, Intel Xeon).", "a reference gas, relaxed in RPBE in VASP, with its vibrations, 4 runs (2 to 3 atoms): 90 to 297 s each on 16 vCPUs (AMD EPYC, Intel Xeon).", "a reference gas, relaxed in r²SCAN+rVV10 in VASP, with its vibrations, 4 runs (2 to 3 atoms): 550 to 1,448 s each on 16 vCPUs (AMD EPYC).", "single points in r²SCAN and r²SCAN+rVV10 in VASP, with Bader charges by critic2, and r²SCAN's levels on the fine mesh, 11 runs (127 to 129 atoms): 4,101 to 14,191 s each on 32 vCPUs (AMD EPYC, Intel Xeon).", "a PBEsol single point in VASP, on the coarse mesh, 11 runs (127 to 129 atoms): 633 to 1,390 s each on 16 vCPUs (AMD EPYC, Intel Xeon).", "a RPBE single point in VASP, on the coarse mesh, 11 runs (127 to 129 atoms): 760 to 1,654 s each on 16 vCPUs (AMD EPYC, Intel Xeon).", "a search for forms and paths with the learned potential PET-OMat-S 1.0, which only proposes structures (129 atoms): 2,399 s on 8 vCPUs (AMD EPYC).", "a search for forms and paths with the learned potential PET-MAD-S 1.6, which only proposes structures (129 atoms): 2,389 s on 8 vCPUs (Intel Xeon).", "the choice of the next runs, with any further paths from the learned potential PET-OMat-S 1.0, 11 runs: 2 to 91 s each on 4 vCPUs (AMD EPYC, Intel Xeon).", "a r²SCAN single point in VASP, to screen a proposed structure, 97 runs (127 to 129 atoms): 506 to 2,440 s each on 16 vCPUs (AMD EPYC, Intel Xeon).", "a r²SCAN relaxation in VASP, with the guest's force constants, 16 runs (128 to 129 atoms): 1,578 to 8,620 s each on 32 vCPUs (AMD EPYC, Intel Xeon).", "a r²SCAN search for a saddle in VASP, with the guest's force constants and a descent to its ends, 5 runs (129 atoms): 2,526 to 9,175 s each on 32 vCPUs (AMD EPYC, Intel Xeon).", "PBEsol single points in VASP, with and without spin, 5 runs (128 to 129 atoms): 1,586 to 2,566 s each on 16 vCPUs (AMD EPYC).", "a search for single sites' forms with the learned potential PET-MAD-S 1.6, which only proposes structures, 3 runs (127 atoms): 304 to 347 s each on 4 vCPUs (Intel Xeon).", "a search for single sites' forms with the learned potential PET-OMat-S 1.0, which only proposes structures, 6 runs (127 atoms): 44 to 289 s each on 4 vCPUs (Intel Xeon).", "a r²SCAN relaxation in VASP, 7 runs (127 atoms): 864 to 1,658 s each on 32 vCPUs (AMD EPYC, Intel Xeon).", "a search for the guest's forms at a vacancy with the learned potential PET-OMat-S 1.0, which only proposes structures, 6 runs (128 atoms): 108 to 287 s each on 8 vCPUs (AMD EPYC, Intel Xeon).", "a search for the guest's forms at a vacancy with the learned potential PET-MAD-S 1.6, which only proposes structures, 3 runs (128 atoms): 181 to 250 s each on 8 vCPUs (AMD EPYC)."]}